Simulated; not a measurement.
{"formula": "Ag7Te6F31", "space_group": "P1", "property": "orbital make-up of the electronic states", "method": {"name": "r²SCAN, with Löwdin's projections of the states", "program": "our DFT code", "known_error": "In our tests on 61 crystals, our DFT code and VASP agreed within 0.05 eV on a centre and 1 point on a share nine times in ten, but another choice of orbitals often changes a share by 10 to 60% of itself, and typically moves a centre by 0.1 eV, or by 0.3 for an early metal's d and 0.7 for a metal's p."}, "notes": ["Our DFT code projects the states on free atoms' orbitals, made orthogonal by Löwdin's method, and our own script averages over energy, so counts and shares are approximate.", "A shell's centre is the mean energy of the middle 80% of its filled states, over all its element's atoms, and its marks are the means around their 10% and 90% points. Its count includes its share of the bonds, so a formally empty shell has one too.", "What a shell has below the lowest energy that is counted, as in the 2s bands of N, O and F, is left out, so its count can be short.", "Energies are from the valence-band top, and states are counted down to −12 eV, or −17 for Te 5s. A shell may have gaps between its marks, so its centre is a mean and needn't be a level. Weight in a distant band can pull a mark far out, and the centre too.", "The shares of the highest filled and the lowest empty state are means over any states that are degenerate with them. Those within 0.3 eV can differ, since a flatter band nearby can outweigh that state.", "These states are calculated without spin–orbit coupling, which would split Te 5p.", "The remaining notes are on the crystal's structure and ground state.", "r²SCAN puts Cu's and Ag's filled d levels too high, so such a compound's gap is typically 1 to 2 eV too narrow, and can close.", "With spin–orbit coupling a gap in r²SCAN is usually too narrow, so it needn't be nearer the real one than the gap without."], "caution": "Some of these results are doubtful; see the notes after them.", "values": {"filled_shells": {"Ag 4d": {"electrons_per_atom": 10.0, "centre_eV": -0.78, "lower_mark_eV": -2.0, "upper_mark_eV": -0.3}, "Te 5s": {"electrons_per_atom": 1.6, "centre_eV": -8.85, "lower_mark_eV": -11.6, "upper_mark_eV": -1.7}, "Te 5p": {"electrons_per_atom": 1.5, "centre_eV": -5.88, "lower_mark_eV": -7.1, "upper_mark_eV": -1.8}, "F 2p": {"electrons_per_atom": 5.6, "centre_eV": -4.42, "lower_mark_eV": -6.7, "upper_mark_eV": -2.7}}, "shares_within_0.3_eV_of_the_valence_band_top_percent": {"Ag 4d": 80, "F 2p": 17, "Te 5s": 1, "Te 5p": 1, "the rest": 1}, "shares_within_0.3_eV_of_the_conduction_band_bottom_percent": {"Te 5p": 27, "F 2p": 12, "Te 5s": 1, "Ag 4d": 1, "the rest": 60}, "shares_of_the_highest_filled_state_percent": {"Ag 4d": 80, "F 2p": 18, "the rest": 1}, "shares_of_the_lowest_empty_state_percent": {"Te 5p": 25, "F 2p": 10, "Te 5s": 1, "the rest": 63}}, "structure": {"cell": {"a": 9.312, "b": 9.364, "c": 9.366, "alpha": 107.94, "beta": 108.57, "gamma": 108.74}, "sites": [["Ag", "1a", 0, 0, 0], ["Ag", "1a", 0.0267, 0.6211, 0.1547], ["Ag", "1a", 0.1921, 0.9886, 0.6084], ["Ag", "1a", 0.3219, 0.7174, 0.8882], ["Ag", "1a", 0.3959, 0.432, 0.1716], ["Ag", "1a", 0.5453, 0.4557, 0.7789], ["Ag", "1a", 0.5714, 0.821, 0.6213], ["Te", "1a", 0.1605, 0.4135, 0.4311], ["Te", "1a", 0.4124, 0.0372, 0.3423], ["Te", "1a", 0.6146, 0.1906, 0.0029], ["Te", "1a", 0.7617, 0.8391, 0.2208], ["Te", "1a", 0.8461, 0.6003, 0.5823], ["Te", "1a", 0.9881, 0.2595, 0.7643], ["F", "1a", 0.0325, 0.8401, 0.7135], ["F", "1a", 0.1347, 0.6152, 0.5238], ["F", "1a", 0.1203, 0.4542, -0.0008], ["F", "1a", 0.1387, 0.1905, 0.8823], ["F", "1a", 0.1729, 0.8988, 0.15], ["F", "1a", 0.1939, 0.3779, 0.7467], ["F", "1a", 0.2229, 0.2561, 0.2487], ["F", "1a", 0.3056, 0.5707, 0.3745], ["F", "1a", 0.3078, 0.8691, 0.4027], ["F", "1a", 0.3565, 0.163, 0.5184], ["F", "1a", 0.4118, 0.6046, 0.6869], ["F", "1a", 0.4279, 0.0505, 0.0338], ["F", "1a", 0.4431, 0.2482, 0.9023], ["F", "1a", 0.4403, 0.8485, 0.2053], ["F", "1a", 0.478, 1.0009, 0.7651], ["F", "1a", 0.551, 0.6093, 0.0736], ["F", "1a", 0.6153, 0.0686, 0.5251], ["F", "1a", 0.6539, 0.4, 0.5479], ["F", "1a", 0.6563, 0.9016, 0.0452], ["F", "1a", 0.6547, 0.3779, 0.2051], ["F", "1a", 0.6749, 0.6663, 0.4581], ["F", "1a", 0.735, 0.3613, 0.9356], ["F", "1a", 0.7854, 0.7005, 0.7507], ["F", "1a", 0.813, 0.7304, 0.0485], ["F", "1a", 0.842, 0.1038, 0.8323], ["F", "1a", 0.9136, 0.7526, 0.3346], ["F", "1a", 0.9384, 0.316, 0.4502], ["F", "1a", 0.9435, 0.0543, 0.5766], ["F", "1a", 0.9739, 0.0273, 0.2769], ["F", "1a", 0.9943, 0.5784, 0.7728], ["F", "1a", 0.9903, 0.3669, 0.2176]], "relaxed_in": "r²SCAN", "starting_structure": "a guess, made by putting other elements into another crystal's structure, and relaxing or resizing it with learned potentials"}, "ground_state": {"method": "r²SCAN", "program": "our DFT code", "energy_above_hull_meV_per_atom": 5, "magnetic_order": "none"}, "notes_on_the_results": {"notes": ["The rest of the states lies in shells that aren't named, such as most elements' outer s, or in no orbital, as between the atoms. At the conduction-band bottom it is so large that the named shells are a poor description. Most metals' empty p shells aren't projected on, so their neighbours' counts and shares take in part of that weight.", "The remaining notes are on the crystal's structure and ground state.", "The ground state's band edges weren't searched for again with spin–orbit coupling, so its gap with that may be too wide."]}, "run_times": {"this_property": ["Our DFT code, r²SCAN single point with density of states (44 atoms, 4×4×4 k-mesh, 7×7×7 k-mesh for the density of states): 14 min on 16 vCPUs (Intel Xeon)."]}}